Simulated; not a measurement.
{"formula": "Ac2Ga2S", "space_group": "R-3m", "property": "plasma frequency and Fermi velocity", "method": {"name": "r²SCAN+rVV10", "program": "The DFT code and BoltzTraP2 26.3.1", "known_error": "In our tests on 28 metals, its plasma frequencies missed the measured ones by 13% in the median and were mostly too high, most of all in the magnets Fe and FeSn, at 1.7 and 2.6 times the measured."}, "notes": ["BoltzTraP2 interpolated the bands from 438 irreducible k-points. The sums over the Fermi surface are at 300 K, without spin–orbit coupling. The plasma frequency is Drude's, unscreened. All electrons are taken to have one mean free path λ, which isn't calculated. Correlations that make electrons heavier are left out."], "structure": {"cell": {"a": 4.34, "c": 24.772}, "sites": [["Ac", "6c", 0, 0, 0.4073], ["Ga", "6c", 0, 0, 0.1753], ["S", "3a", 0, 0, 0]], "relaxed_in": "r²SCAN+rVV10", "starting_structure": "a guess, made by putting other elements into another crystal's structure, and relaxing or resizing it with learned potentials"}, "values": {"plasma_frequency_eV": 2.86, "rms_fermi_velocity_1e5_m_per_s": 4.86, "resistivity_times_mean_free_path_1e-16_ohm_m2": 31.0, "lowest_plasma_frequency_eV": 2.64, "highest_plasma_frequency_eV": 3.24, "resistivity_times_mean_free_path_along_best_axis_1e-16_ohm_m2": 24.5, "resistivity_times_mean_free_path_along_worst_axis_1e-16_ohm_m2": 35.7}, "ground_state": {"method": "r²SCAN+rVV10", "program": "dft", "energy_above_hull_meV_per_atom": 0, "magnetic_order": "none"}, "notes_on_the_results": {"notes": ["The plasma frequency is 2.64 eV in the ab plane and 3.24 along c, with a root mean square of 2.86. On their own k-mesh, these sums have 0.36 states per eV and atom at the Fermi level.", "The resistivity times λ is 35.7 × 10⁻¹⁶ Ω m² in the ab plane and 24.5 along c, with a harmonic mean of 31.0."]}, "run_times": {"this_property": ["r²SCAN+rVV10 single point with band energies, 2 runs (5 atoms, 392 k-points): 9 s (bands at 66 k-points) and 13 s (bands at 169 k-points) on 4 vCPUs (AMD EPYC).", "r²SCAN+rVV10 single point with band energies, 3 runs (5 atoms, 392 k-points): from 7 s (bands at 320 k-points) to 47 s (bands at 438 k-points) on 16 vCPUs, summing to 62 s.", "BoltzTraP2, band interpolation and Boltzmann transport, 3 runs (5 atoms, 4 bands): from 5 s (438 irreducible k-points) to 6 s (169 irreducible k-points) on 4 vCPUs (AMD EPYC), summing to 17 s.", "Together these used 19 vCPU-minutes."]}}